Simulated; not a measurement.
{"material": "P6₃/mmc Pt₂Si₃(0001) on Pmc2₁ ScAlN₂(010) [wurtzite (10-10)]", "family": "metals on semiconductors and insulators", "design": {"substrate": "ScAlN2", "film": "Pt2Si3", "fit": 1}, "method": "One abrupt interface between two stoichiometric slabs in vacuum, at 0 K, with the film strained to the substrate. Indices are on the axes of each space group's standard setting. Each crystal was relaxed beforehand in r²SCAN+rVV10 in VASP. The learned potential PET-MAD ranked its faces and endings, and with D3 chose the arrangement, and but for magnetic metals and some other magnets set the film's thinning and inner displacements and each slab's far face, which DFT holds as they are. r²SCAN+rVV10 in our DFT code (PAW, 480 eV, dipole correction) relaxed up to 6 Å on each side of the interface, and the same atoms of each slab alone, for up to three pairs of endings. The values are those of the pair with the highest work of separation less the cost of its two cuts, which is the potential's less what the bare slabs gain in DFT. Band edges are those of the unstrained bulk crystals in HSE06, plus any spin–orbit shift from r²SCAN in VASP, lined up by the atoms' potentials in each slab's middle, and followed to the interface along any field there.", "check_against_measurements": {"summary": "The barriers were compared with published measurements on 249 pairs, whatever face was measured and with a pair's two barriers related by its measured gap, and were 0.45 eV off for electrons and 0.53 for holes (root mean square), with the largest misses on wide gaps. Their differences between two substrates under one metal beat predicting none, though for electrons only narrowly without the gaps of over 5 eV, but those between two metals on one substrate didn't: they were 0.44 eV off against 0.38, though 70% of those measured at 0.2 eV or more had the right sign. The works were compared with those of 62 pairs, mostly from liquid drops on ceramics or glass and then raised by 28% (the median by which the solid metals' calculated surface energies exceed their liquids' measured surface tensions), and were 0.76 J/m² too high on average, most of all on nitrides, SiC and diamond, and their differences were worse than predicting none (1.04 against 0.54 J/m²). The dipole is unchecked. Where two metals' barriers were calculated to differ by 0.65 eV or more, the measured difference was typically a third of that, so a ranking of metals is the calculation's, and may not hold in real contacts. The 25 electron barriers that were calculated at 0.6 eV or less, with 1.5 eV or more for holes, were 0.5 eV too low on average. About a fifth of the library was added after this comparison: most of its magnets, ordered alloys and semimetals, every crystal of over 24 atoms, and those with Pr, Nd or a noble gas. Eleven electron barriers with those metals, seven of them Cr's, were then 0.77 eV off, or 0.43 without Cr on BN, which was 2.2 eV too low. Three more were stopped unfinished.", "properties": {"electron barrier": {"bar": "missed, with an error in a change of substrate of 0.63 eV, against a bar of 0.40 and 1.31 for predicting no change", "least_change_taken_as_resolved": "0.65 eV"}, "hole barrier": {"bar": "missed, with an error in a change of substrate of 0.80 eV, against a bar of 0.40 and 1.71 for predicting no change", "least_change_taken_as_resolved": "0.8 eV"}}, "failed": {"a barrier's change between two metals on one substrate": "an error of 0.44 eV, against a bar of 0.40 and 0.38 for predicting no change", "work of separation": "an error in a change of 1.04 J/m², against a bar of 0.45 and 0.54 for predicting no change"}}, "known_limit": "Against measurements of liquid metals on crystals with a gap, this method's works of separation did worse than predicting no change. They are those of ideal, clean faces, and can be many times the measured ones, above all on diamond, SiC and nitrides.", "warnings": ["Under this face, ScAlN₂'s ordered cell has planes with unlike shares of Sc and Al, where a random alloy's are alike. So its bare levels and the values belong to this ordering and ending, and needn't be the alloy's.", "ScAlN₂ is a small ordered cell, which stands for a crystal whose mixed atoms are usually disordered. Its gap and band edges may differ from a random one's by a few tenths of an eV.", "Nothing tests how far the two crystals would react in time, or whether this interface could be grown. Other faces, endings or oxygen contents can give very different values."], "caution": "Some of these results are doubtful; see the notes after them.", "substrate": {"formula": "ScAlN2", "space_group": "Pmc2_1", "lattice_lengths_A": [3.322, 5.916, 4.934], "face": "(010)", "cells_in_the_ending": 1, "outer_planes_before_relaxing": "ScN, AlN at 1.0 Å, AlN at 2.8 Å", "on_the_relaxed_bare_face": "each element's outermost atom lies at a depth of 0.0 Å for Sc, 0.0 Å for N and 0.9 Å for Al", "hse06_gap_eV": 4.21, "r2scan_rvv10_gap_without_spin_orbit_coupling_eV": 3.37, "spin_orbit_coupling_included": false, "bare_ionisation_energy_eV": 4.51, "bare_electron_affinity_eV": 0.3}, "film": {"formula": "Pt2Si3", "space_group": "P6_3/mmc", "lattice_lengths_A": [3.903, 3.903, 12.003], "face": "(0001)", "cells_in_the_ending": 1, "outer_planes_before_relaxing": "Si, Pt at 0.9 Å, Si at 2.2 Å", "on_the_relaxed_bare_face": "each element's outermost atom lies at a depth of 0.0 Å for Si and 0.7 Å for Pt", "note": "The lattice lengths are the unstrained crystal's, and the bare levels the strained film's.", "bare_work_function_eV": 4.33}, "fit": "5 cells of Pt₂Si₃(0001) on 4 of ScAlN₂(010), with [1-100] along [100], in 65.6 Å² and 178 atoms; the film is strained by +1.1% and −1.7% in the plane and +0.4% along its normal", "values": {"electron_barrier_eV": 1.29, "hole_barrier_eV": 2.92, "work_of_separation_J_per_m2": 2.87, "shortest_distance_across_A": 1.77, "interface_dipole_eV": 2.74}, "standard_errors": {}, "definitions": {"electron_barrier_eV": "The substrate's conduction edge less the Fermi level.", "hole_barrier_eV": "The Fermi level less the substrate's valence edge.", "work_of_separation_J_per_m2": "The energy to part the interface into two relaxed slabs, with the film still strained.", "shortest_distance_across_A": "The shortest distance between an atom of the substrate and one of the film.", "interface_dipole_eV": "How far joining raises the film's levels against the substrate's, from where a common vacuum level puts them."}, "search": ["the learned potential PET-MAD, with D3's dispersion, relaxed 30 placings of 3 pairs of endings, and has a work of separation of 2.83 J/m² for this one", "ScAlN₂ ends, before relaxing and in one cell of its face, in ScN, AlN at 1.0 Å, AlN at 2.8 Å", "Pt₂Si₃ ends, before relaxing and in one cell of its face, in Si, Pt at 0.9 Å, Si at 2.2 Å", "ScAlN₂'s indices are on its ordered cell's axes, and its (010) is the (10-10) face of its parent wurtzite"], "other_endings": ["in the same DFT with Pt₂Si₃ ending in Si, Pt at 1.4 Å, Si at 2.2 Å, which ranks 0.70 J/m² behind: electron barrier 1.56 eV, hole barrier 2.65 eV, dipole +2.29 eV and work of separation 2.27 J/m², with a bare work function of 4.15 eV for Pt₂Si₃ and Si–N nearest across (its joined cell's furthest atom, of Si, moved 0.77 Å)", "in the same DFT with Pt₂Si₃ ending in Pt, Si at 0.9 Å, Si at 2.4 Å, which ranks 0.93 J/m² behind: electron barrier 2.33 eV, hole barrier 1.88 eV, dipole +1.97 eV and work of separation 2.02 J/m², with a bare work function of 4.59 eV for Pt₂Si₃ and Pt–N nearest across (its joined cell's furthest atom, of Pt, moved 1.05 Å)"], "bonding": "shortest distance across 1.77 Å (Si–N, the film's atom first); contacts within 1.17 times their covalent radii and 0.7 Å of both atoms' shortest: Si–N 6.1 per nm² at 1.77–1.82 Å, Pt–Sc 10.7 per nm² at 2.70–3.34 Å, Si–Sc 1.5 per nm² at 3.02 Å", "structure": {"cell_A": [[-6.643, 0.0, 0.0], [-3.322, -9.868, 0.0], [0.0, 0.0, 48.0]], "symbols": "Sc N Al N N Al N Sc Sc N Al N N Al N Sc Sc N Al N N Al N Sc Sc N Al N N Al N Sc Sc N Al N N Al N Sc Sc N Al N N Al N Sc Sc N Al N N Al N Sc Sc N Al N N Al N Sc Sc N Al N N Al N Sc Sc N Al N N Al N Sc Sc N Al N N Al N Sc Sc N Al N N Al N Sc Sc N Al N N Al N Sc Sc N Al N N Al N Sc Sc N Al N N Al N Sc Sc N Al N N Al N Sc Si Pt Si Pt Si Si Pt Si Pt Si Si Pt Si Pt Si Si Pt Si Pt Si Si Pt Si Pt Si Si Pt Si Pt Si Si Pt Si Pt Si Si Pt Si Pt Si Si Pt Si Pt Si Si Pt Si Pt Si", "substrate_atoms": 128, "positions_from_the_learned_potential_A": [[-6.65, -4.96, 7.22], [-6.65, -2.07, 7.24], [-4.99, -2.5, 8.08], [-4.99, -4.42, 8.23], [-4.99, -1.96, 9.9], [-4.99, -0.09, 10.02], [-6.65, -4.63, 10.92], [-6.65, -2.46, 10.97], [-6.64, -4.93, 13.04], [-6.64, -2.16, 13.08], [-4.98, -2.56, 14.01], [-4.98, -4.44, 14.13], [-4.98, -1.97, 15.78], [-4.98, -0.09, 15.9], [-6.64, -4.63, 16.83], [-6.64, -2.46, 16.88], [-6.64, -4.93, 18.95], [-6.64, -2.16, 19.0], [-4.98, -2.56, 19.93], [-4.98, -4.44, 20.05], [-4.98, -1.97, 21.7], [-4.98, -0.09, 21.82], [-6.64, -4.63, 22.74], [-6.64, -2.46, 22.79], [-6.65, -4.92, 24.84], [-6.64, -2.15, 24.96], [-4.95, -2.54, 25.83], [-4.99, -4.41, 25.92], [-4.86, -1.98, 27.64], [-4.86, -0.1, 27.68], [-6.69, -4.63, 28.58], [-6.6, -2.36, 28.64], [-3.33, -4.96, 7.22], [-3.33, -2.07, 7.24], [-1.67, -2.5, 8.08], [-1.67, -4.42, 8.23], [-1.67, -1.96, 9.9], [-1.67, -0.09, 10.02], [-3.33, -4.63, 10.92], [-3.33, -2.46, 10.97], [-3.32, -4.93, 13.04], [-3.32, -2.16, 13.08], [-1.66, -2.56, 14.01], [-1.66, -4.44, 14.13], [-1.66, -1.97, 15.78], [-1.66, -0.09, 15.9], [-3.32, -4.63, 16.83], [-3.32, -2.46, 16.88], [-3.32, -4.93, 18.95], [-3.32, -2.16, 19.0], [-1.66, -2.56, 19.93], [-1.66, -4.44, 20.05], [-1.66, -1.97, 21.7], [-1.66, -0.09, 21.82], [-3.32, -4.63, 22.74], [-3.32, -2.46, 22.79], [-3.33, -4.94, 24.82], [-3.31, -2.13, 24.91], [-1.68, -2.54, 25.84], [-1.68, -4.41, 25.93], [-1.74, -1.99, 27.66], [-1.66, -0.13, 27.71], [-3.39, -4.61, 28.63], [-3.3, -2.45, 28.94], [-3.33, -0.03, 7.22], [-6.65, -7.01, 7.24], [-4.99, -7.44, 8.08], [-4.99, -9.36, 8.23], [-4.99, -6.9, 9.9], [-4.99, -5.02, 10.02], [-6.65, -9.56, 10.92], [-6.65, -7.4, 10.97], [-6.64, -9.86, 13.04], [-6.64, -7.09, 13.08], [-4.98, -7.49, 14.01], [-4.98, -9.37, 14.13], [-4.98, -6.9, 15.78], [-4.98, -5.03, 15.9], [-6.64, -9.56, 16.83], [-6.64, -7.4, 16.88], [-6.64, -9.86, 18.95], [-6.64, -7.09, 19.0], [-4.98, -7.49, 19.93], [-4.98, -9.37, 20.05], [-4.98, -6.9, 21.7], [-4.98, -5.03, 21.82], [-6.64, -9.56, 22.74], [-6.64, -7.4, 22.79], [-6.62, -9.86, 24.83], [-6.64, -7.09, 24.92], [-4.98, -7.5, 25.81], [-4.96, -9.38, 25.97], [-4.98, -6.89, 27.57], [-4.98, -5.02, 27.65], [-6.57, -9.41, 28.64], [-6.67, -7.13, 28.67], [-6.65, -0.03, 7.22], [-3.33, -7.01, 7.24], [-8.31, -7.44, 8.08], [-8.31, -9.36, 8.23], [-8.31, -6.9, 9.9], [-8.31, -5.02, 10.02], [-3.33, -9.56, 10.92], [-3.33, -7.4, 10.97], [-3.32, -9.86, 13.04], [-3.32, -7.09, 13.08], [-8.3, -7.49, 14.01], [-8.3, -9.37, 14.13], [-8.3, -6.9, 15.78], [-8.3, -5.03, 15.9], [-3.32, -9.56, 16.83], [-3.32, -7.4, 16.88], [-3.32, -9.86, 18.95], [-3.32, -7.09, 19.0], [-8.3, -7.49, 19.93], [-8.3, -9.37, 20.05], [-8.3, -6.9, 21.7], [-8.3, -5.03, 21.82], [-3.32, -9.56, 22.74], [-3.32, -7.4, 22.79], [-6.62, -0.0, 24.85], [-3.33, -7.1, 24.91], [-8.31, -7.49, 25.81], [-8.28, -9.37, 25.95], [-8.38, -6.88, 27.57], [-1.75, -5.0, 27.66], [-9.86, -9.7, 28.65], [-3.35, -7.52, 28.68], [-5.12, -1.87, 40.78], [-9.52, -9.76, 40.1], [-7.27, -9.77, 38.84], [-9.51, -9.79, 37.38], [-5.11, -1.9, 36.5], [-9.46, -9.79, 34.99], [-4.92, -1.79, 34.02], [-7.29, -9.56, 33.18], [-5.81, -2.44, 31.22], [-6.22, -0.1, 30.41], [-1.8, -3.84, 40.78], [-2.88, -1.87, 40.1], [-7.27, -1.88, 38.84], [-2.86, -1.9, 37.38], [-1.79, -3.87, 36.5], [-2.72, -1.91, 34.97], [-1.59, -3.94, 34.21], [-7.25, -2.0, 33.26], [-2.04, -3.96, 31.53], [-3.61, -2.12, 31.94], [-8.44, -7.79, 40.78], [-2.88, -5.82, 40.1], [-7.27, -5.82, 38.84], [-2.86, -5.84, 37.38], [-8.43, -7.82, 36.5], [-3.04, -5.75, 34.92], [-8.61, -7.73, 34.12], [-7.57, -5.95, 32.63], [-8.22, -8.2, 31.4], [-3.25, -5.44, 30.22], [-5.12, -5.81, 40.78], [-6.2, -3.84, 40.1], [-3.95, -3.85, 38.84], [-6.18, -3.87, 37.38], [-5.11, -5.84, 36.5], [-6.02, -3.77, 35.0], [-5.31, -5.74, 33.97], [-4.56, -4.46, 32.08], [-5.5, -6.63, 31.15], [-6.67, -4.61, 30.37], [-5.12, -9.76, 40.78], [-6.2, -7.79, 40.1], [-3.95, -7.8, 38.84], [-6.18, -7.82, 37.38], [-5.11, -9.79, 36.5], [-6.24, -7.76, 34.93], [-5.01, -9.69, 34.04], [-4.03, -8.35, 32.13], [-1.65, -0.91, 31.36], [-6.36, -9.2, 30.39]], "relaxed_positions_A": [[-6.65, -4.96, 7.22], [-6.65, -2.07, 7.24], [-4.99, -2.5, 8.08], [-4.99, -4.42, 8.23], [-4.99, -1.96, 9.9], [-4.99, -0.09, 10.02], [-6.65, -4.63, 10.92], [-6.65, -2.46, 10.97], [-6.64, -4.93, 13.04], [-6.64, -2.16, 13.08], [-4.98, -2.56, 14.01], [-4.98, -4.44, 14.13], [-4.98, -1.97, 15.78], [-4.98, -0.09, 15.9], [-6.64, -4.63, 16.83], [-6.64, -2.46, 16.88], [-6.64, -4.93, 18.95], [-6.64, -2.16, 19.0], [-4.98, -2.56, 19.93], [-4.98, -4.44, 20.05], [-4.98, -1.97, 21.7], [-4.98, -0.09, 21.82], [-6.64, -4.63, 22.74], [-6.64, -2.46, 22.79], [-6.66, -4.93, 24.85], [-6.65, -2.15, 24.94], [-4.95, -2.55, 25.85], [-5.0, -4.43, 25.92], [-4.87, -1.99, 27.64], [-4.88, -0.11, 27.69], [-6.7, -4.64, 28.59], [-6.62, -2.37, 28.66], [-3.33, -4.96, 7.22], [-3.33, -2.07, 7.24], [-1.67, -2.5, 8.08], [-1.67, -4.42, 8.23], [-1.67, -1.96, 9.9], [-1.67, -0.09, 10.02], [-3.33, -4.63, 10.92], [-3.33, -2.46, 10.97], [-3.32, -4.93, 13.04], [-3.32, -2.16, 13.08], [-1.66, -2.56, 14.01], [-1.66, -4.44, 14.13], [-1.66, -1.97, 15.78], [-1.66, -0.09, 15.9], [-3.32, -4.63, 16.83], [-3.32, -2.46, 16.88], [-3.32, -4.93, 18.95], [-3.32, -2.16, 19.0], [-1.66, -2.56, 19.93], [-1.66, -4.44, 20.05], [-1.66, -1.97, 21.7], [-1.66, -0.09, 21.82], [-3.32, -4.63, 22.74], [-3.32, -2.46, 22.79], [-3.34, -4.95, 24.84], [-3.32, -2.14, 24.9], [-1.69, -2.54, 25.86], [-1.69, -4.42, 25.92], [-1.75, -2.01, 27.67], [-1.67, -0.14, 27.73], [-3.4, -4.58, 28.58], [-3.31, -2.48, 28.98], [-3.33, -0.03, 7.22], [-6.65, -7.01, 7.24], [-4.99, -7.44, 8.08], [-4.99, -9.36, 8.23], [-4.99, -6.9, 9.9], [-4.99, -5.02, 10.02], [-6.65, -9.56, 10.92], [-6.65, -7.4, 10.97], [-6.64, -9.86, 13.04], [-6.64, -7.09, 13.08], [-4.98, -7.49, 14.01], [-4.98, -9.37, 14.13], [-4.98, -6.9, 15.78], [-4.98, -5.03, 15.9], [-6.64, -9.56, 16.83], [-6.64, -7.4, 16.88], [-6.64, -9.86, 18.95], [-6.64, -7.09, 19.0], [-4.98, -7.49, 19.93], [-4.98, -9.37, 20.05], [-4.98, -6.9, 21.7], [-4.98, -5.03, 21.82], [-6.64, -9.56, 22.74], [-6.64, -7.4, 22.79], [-6.63, -9.86, 24.85], [-6.65, -7.1, 24.91], [-4.99, -7.51, 25.84], [-4.97, -9.39, 25.98], [-5.0, -6.9, 27.59], [-4.98, -5.03, 27.66], [-6.59, -9.39, 28.63], [-6.69, -7.1, 28.71], [-6.65, -0.03, 7.22], [-3.33, -7.01, 7.24], [-8.31, -7.44, 8.08], [-8.31, -9.36, 8.23], [-8.31, -6.9, 9.9], [-8.31, -5.02, 10.02], [-3.33, -9.56, 10.92], [-3.33, -7.4, 10.97], [-3.32, -9.86, 13.04], [-3.32, -7.09, 13.08], [-8.3, -7.49, 14.01], [-8.3, -9.37, 14.13], [-8.3, -6.9, 15.78], [-8.3, -5.03, 15.9], [-3.32, -9.56, 16.83], [-3.32, -7.4, 16.88], [-3.32, -9.86, 18.95], [-3.32, -7.09, 19.0], [-8.3, -7.49, 19.93], [-8.3, -9.37, 20.05], [-8.3, -6.9, 21.7], [-8.3, -5.03, 21.82], [-3.32, -9.56, 22.74], [-3.32, -7.4, 22.79], [-6.64, -0.0, 24.86], [-3.34, -7.1, 24.9], [-8.32, -7.5, 25.83], [-8.28, -9.38, 25.95], [-8.4, -6.89, 27.58], [-1.76, -5.01, 27.66], [-9.89, -9.72, 28.62], [-3.35, -7.54, 28.73], [-5.13, -1.87, 40.8], [-9.53, -9.76, 40.12], [-7.28, -9.77, 38.86], [-9.52, -9.79, 37.4], [-5.12, -1.9, 36.52], [-9.45, -9.76, 34.99], [-4.9, -1.76, 34.03], [-7.28, -9.57, 33.15], [-5.77, -2.45, 31.22], [-6.25, -0.12, 30.39], [-1.81, -3.84, 40.8], [-2.89, -1.87, 40.12], [-7.28, -1.88, 38.86], [-2.87, -1.9, 37.4], [-1.8, -3.87, 36.52], [-2.71, -1.87, 35.0], [-1.56, -3.88, 34.23], [-7.21, -1.97, 33.23], [-2.05, -3.99, 31.55], [-3.57, -2.18, 31.97], [-8.45, -7.79, 40.8], [-2.89, -5.82, 40.12], [-7.28, -5.82, 38.86], [-2.87, -5.84, 37.4], [-8.44, -7.82, 36.52], [-2.96, -5.73, 34.95], [-8.54, -7.7, 34.13], [-7.51, -5.92, 32.71], [-8.3, -8.23, 31.39], [-3.18, -5.45, 30.18], [-5.13, -5.82, 40.8], [-6.21, -3.84, 40.12], [-3.96, -3.85, 38.86], [-6.2, -3.87, 37.4], [-5.12, -5.84, 36.52], [-5.98, -3.78, 34.99], [-5.2, -5.77, 34.01], [-4.52, -4.47, 32.09], [-5.48, -6.56, 31.18], [-6.66, -4.59, 30.4], [-5.13, -9.76, 40.8], [-6.21, -7.79, 40.12], [-3.96, -7.8, 38.86], [-6.2, -7.82, 37.4], [-5.12, -9.79, 36.52], [-6.21, -7.74, 34.96], [-5.0, -9.65, 34.06], [-4.09, -8.36, 32.05], [-1.68, -0.84, 31.39], [-6.44, -9.22, 30.38]], "largest_force_eV_per_A": 0.064}, "notes_on_the_results": {"warnings": ["The slab of ScAlN₂ carries a field, by which its levels are put 0.16 eV lower at the interface than in its middle. The values are less sure for that.", "The joined cell has rearranged, moving an atom of Si in Pt₂Si₃ by 1.6 Å, and another search could end elsewhere."]}, "run_times": ["structure search with the learned potential PET-MAD and D3 (178 atoms): 282 s on 16 vCPUs (Intel Xeon).", "r²SCAN+rVV10 potentials and edges of a bulk crystal in our DFT code (8 atoms): 4 s on 16 vCPUs (AMD EPYC).", "HSE06 band edges of a bulk crystal in our DFT code (8 atoms): 5 s on 16 vCPUs (AMD EPYC).", "r²SCAN+rVV10 relaxation of a slab in our DFT code, 7 runs (50 to 178 atoms): 57 to 1,317 s each on 16 vCPUs (Intel Xeon).", "r²SCAN+rVV10 single point of a slab in our DFT code, 7 runs (50 to 178 atoms): 57 to 633 s each on 16 vCPUs (Intel Xeon)."]}